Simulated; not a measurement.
{"series": "Adsorption of the disubstituted silanes, SiH2X2, on bare wurtzite ZnO(10-10)", "what_changes": "the group X", "about": "These values are gathered from the members' own records, and the series may have further members that aren't given here. A pair of members is compared in the methods that have both. The methods disagree on it if two put it in opposite orders, each by more than any stated margin, and it's otherwise too close to tell if one is within that margin. Signs are counted likewise. A percentage is null where the mean size is within the margin. Agreement between methods doesn't show that they're right.", "quantities": [{"quantity": "adsorption energy, in eV", "methods_and_checks": ["Plane-wave PAW DFT, with one adsorbate in a periodic slab's cell. A learned potential proposed the poses, r²SCAN+rVV10 relaxed the best, and the other functionals took its lowest structure, which they relaxed again on metals and left as it was elsewhere, so another form may be lower in them. Each value is for the lowest structure found in which the adsorbate stays whole, counted from the clean slab and the free adsorbate, and is negative for binding. A member that reacted in every start, or in effect in its lowest structure, is missing. Reactions weren't searched for and no barrier was calculated, so a member with no remark on a lower product may be only metastable too. Members can also differ in their cell, as each one's coverage shows, and unlike surfaces in their slab's thickness and in how fully they're ended."], "members": [{"member": "SiH2Cl2", "note": "0.7 per nm²; Si bonded to the surface's O at 1.62 Å, with 1 Si–Cl bond much stretched, with 1 Zn–O bond of the slab opened; its class is unchecked against measurements; its own record has a doubt", "r²SCAN+rVV10": -2.71, "rev-vdW-DF2": -2.39, "RPBE-D3": -2.41, "HSE06-D3": -2.89, "ωB97M-V": -2.82}, {"member": "SiH2I2", "note": "0.7 per nm²; I bonded to the surface's Zn at 2.87 Å; the search also met a lower product of a reaction, at -3.29 eV in r²SCAN+rVV10; its class is unchecked against measurements", "r²SCAN+rVV10": -1.1, "rev-vdW-DF2": -0.93, "RPBE-D3": -0.97, "HSE06-D3": -1.26, "ωB97M-V": -1.07}, {"member": "SiH2(NEt2)2", "note": "0.5 per nm²; Si bonded to the surface's O at 1.69 Å, with 1 Si–N bond much stretched; its class is unchecked against measurements; its own record has a doubt", "r²SCAN+rVV10": -3.05, "rev-vdW-DF2": -2.51, "RPBE-D3": -3.05, "HSE06-D3": -3.04, "ωB97M-V": -3.12}, {"member": "SiH2(NHtBu)2", "note": "0.5 per nm²; Si bonded to the surface's O at 1.69 Å; the search also met a lower product of a reaction, at -3.17 eV in r²SCAN+rVV10; its class is unchecked against measurements", "r²SCAN+rVV10": -3.04, "rev-vdW-DF2": -2.65, "RPBE-D3": -3.08, "HSE06-D3": -3.12, "ωB97M-V": -3.08}], "agreement": {"margin": 0.05, "all methods": {"on_each_member's_sign": {"agree": 4, "disagree": 0}, "on_each_pair's_order": {"agree": 5, "disagree": 0, "too_close_to_tell": 1}}, "rev-vdW-DF2 against r²SCAN+rVV10": {"on_each_member's_sign": {"agree": 4, "disagree": 0}, "on_each_pair's_order": {"agree": 5, "disagree": 0, "too_close_to_tell": 1}, "mean_difference": 0.355, "mean_absolute_difference_as_percent_of_the_mean_size": 14.3, "mean_absolute_difference_in_changes_between_members_as_percent_of_their_mean_size": 19.1}, "RPBE-D3 against r²SCAN+rVV10": {"on_each_member's_sign": {"agree": 4, "disagree": 0}, "on_each_pair's_order": {"agree": 5, "disagree": 0, "too_close_to_tell": 1}, "mean_difference": 0.0975, "mean_absolute_difference_as_percent_of_the_mean_size": 4.7, "mean_absolute_difference_in_changes_between_members_as_percent_of_their_mean_size": 18.6}, "HSE06-D3 against r²SCAN+rVV10": {"on_each_member's_sign": {"agree": 4, "disagree": 0}, "on_each_pair's_order": {"agree": 5, "disagree": 0, "too_close_to_tell": 1}, "mean_difference": -0.103, "mean_absolute_difference_as_percent_of_the_mean_size": 4.3, "mean_absolute_difference_in_changes_between_members_as_percent_of_their_mean_size": 10.5}, "ωB97M-V against r²SCAN+rVV10": {"on_each_member's_sign": {"agree": 4, "disagree": 0}, "on_each_pair's_order": {"agree": 5, "disagree": 0, "too_close_to_tell": 1}, "mean_difference": -0.0475, "mean_absolute_difference_as_percent_of_the_mean_size": 2.5, "mean_absolute_difference_in_changes_between_members_as_percent_of_their_mean_size": 7.3}}}]}